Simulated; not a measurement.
{"subject": "Diffusion of O as an interstitial along the coincidence interface of Si-terminated CoSi2(111) with Ru(0001)", "series": ["Interstitials diffusing along the coincidence interface of Si-terminated CoSi2(111) with Ru(0001), in which the moving element changes", "Diffusion of O as an interstitial along interfaces of CoSi2 (fluorite), in which the liner or cap changes"], "method": "Plane-wave PAW r²SCAN, at a cutoff of 540 eV, with no spin–orbit coupling, zero-point energy, tunnelling or entropy. The periodic cell has 157 sites and one defect, 9.9 Å from its images. Its size is fixed, as are the atoms at its second interface, 15.3 Å away through the CoSi2 and 8.5 Å on the other side. The perfect crystal's cell has 96 sites, and meshes that are about as dense. A learned potential proposed the defect's forms and the hops between them, some of several atoms at once, from 4.5 Å into the CoSi2, where heights are negative, to 1.0 Å beyond the interface. The guest wasn't tried on the sites of the Ru or inside that, where it may lie lower. An optimiser of ours then relaxed on r²SCAN's forces the forms that might be lowest, and the forms and saddles of the lowest routes, aiming at 0.03 eV/Å, on 4 k-points and with a Gaussian smearing of 0.25 eV. Those runs had no spin. Hops in which atoms pass from site to site in a ring round the cell, or that take an antisite about half its width from the rest of the defect, were left out. Each relaxed hop was traced from end to end, in steps that move no atom by more than about 1 Å, so a short one may have no points but its ends and its top. No frequencies were calculated. Each energy is a single point on 27 k-points, with a search for lower electronic states, extrapolated from a smearing of 0.15 eV. There the program solves a few k-points and interpolates to the rest, and the search's trials take a coarser mesh. The other methods are such single points on r²SCAN's deciding structures, on 27 k-points, scaled to their own volume of CoSi2: PBEsol (510 eV, lengths × 0.9993) and RPBE (510 eV, lengths × 1.0144). Lengths, charges and moments are r²SCAN's. A route is a chain of hops that carries O on without end, at least partly along the named direction, and its migration barrier is its highest point over that defect's lowest form. Each migration barrier counts from the lowest state in its own cell, so where the interface binds the mover it can have a higher one than the crystal and still carry more.", "known_errors": "In random cases without a gap, a second search, twice as hard and on another potential, changed the easiest direction's value by 0.03 eV on average (2% of the mean value), and by over 0.1 eV in 4 of 32, and the other direction's by 0.02 eV on average (1% of the mean value), and by over 0.1 eV in 3 of 32. In tests, mostly of metals' grain boundaries, a new search in a cell of about twice the area changed the easiest direction's value by 0.15 eV on average (8% of the mean value), and by over 0.1 eV in 7 of 12, and the other direction's by 0.13 eV on average (6% of the mean value), and by over 0.1 eV in 3 of 11. One ordered boundary or interface at 0 K isn't a real one, which is more disordered and has many routes. ", "lab_check": "This sort missed its lab check, of activation energies along wires' interfaces. Differences between liners or caps were off by 0.39 eV, or 128% of their measured size. Real liners and caps are often amorphous, and ours are crystals.", "clean_interface": {"method": "r²SCAN", "surface_cells_of_wire_and_partner": [7, 13], "angle_between_their_shortest_lattice_vectors_deg": 5.2, "wire_strain_percent": 0, "partner_principal_strains_percent": [2.0, 2.0], "wire_thickness_A": 15.3, "partner_thickness_A": 8.5, "wire_atoms_in_a_full_layer": 21, "wire_atoms_added_at_the_interface": 0, "wires_outer_layers": [{"atoms": 21, "spacing_from_the_partners_first_layer_A": 2.6}], "pairs_across_the_interface": {"Co-Ru": {"shortest_A": 2.7, "within_3.26_A": {"pairs_per_nm2": 17.5, "mean_A": 2.77}}, "Si-Ru": {"shortest_A": 2.28, "within_3.08_A": {"pairs_per_nm2": 29.2, "mean_A": 2.61}}}, "a_layer_of_the_wire": "It has 3 planes, over which its values are means. The outermost plane is 1.89 Å from the partner's first layer.", "work_of_separation_J_m2": 3.85, "work_of_parting_one_layer_within_the_wire_J_m2": 3.13, "found_by": "learned potentials' searches over translations and the number of the wire's formula units, with the lowest forms relaxed in r²SCAN. The orientation and termination were chosen, and the interface was kept sharp."}, "in_the_perfect_crystal": [{"defect": "O as an interstitial", "searched": {"PET-MAD": {"starts": 23, "forms": 3, "paths": 81}, "r²SCAN": {"forms": 1, "paths": 3, "further_tops_looked_at": 1}}, "forms": [{"form": "A", "O": {"neighbours_A": {"Si": [1.65, 1.65], "Co": [1.97, 1.98]}, "next_atom_beyond_those_A": 3.02, "Voronoi_volume_A3": 10.4, "Bader_charge_e": -1.7}, "over_the_lowest_form_eV": {"r²SCAN": 0.0}}], "main_hops": [{"hop": 1, "between_forms": ["A", "A"], "atoms_that_move_A": [["O", 1.88]], "O_at_the_top": {"neighbours_A": {"Si": [1.68, 2.01, 2.02], "Co": [1.84]}, "next_atom_beyond_those_A": 2.68, "Voronoi_volume_A3": 10.2, "Bader_charge_e": -1.59}, "top_over_its_two_ends_eV": {"r²SCAN": [1.15, 1.15]}, "top_over_the_lowest_form_eV": {"r²SCAN": 1.15}}], "lowest_route_in_any_direction": {"hops_in_a_repeat": 2, "repeat_A": 3.76, "highest_hop": 1, "migration_barrier_eV": {"r²SCAN": 1.15, "PBEsol": 0.89, "RPBE": 0.88}}}], "at_the_interface": [{"defect": "O as an interstitial", "searched": {"PET-MAD": {"starts": 107, "forms": 78, "paths": 594}, "r²SCAN": {"forms": 19, "paths": 18, "further_tops_looked_at": 28}}, "forms": [{"form": "A", "O": {"height_A": -2.58, "neighbours_A": {"Si": [1.68, 1.72], "Co": [1.89]}, "next_atom_beyond_those_A": 2.69, "Voronoi_volume_A3": 11.3, "Bader_charge_e": -1.64}, "over_the_lowest_form_eV": {"r²SCAN": 0.0}}, {"form": "B", "O": {"height_A": -2.8, "neighbours_A": {"Si": [1.68, 1.7], "Co": [1.89]}, "next_atom_beyond_those_A": 2.66, "Voronoi_volume_A3": 10.9, "Bader_charge_e": -1.63}, "over_the_lowest_form_eV": {"r²SCAN": 0.56}}, {"form": "C", "O": {"height_A": -2.7, "neighbours_A": {"Si": [1.69, 1.71], "Co": [1.89]}, "next_atom_beyond_those_A": 2.65, "Voronoi_volume_A3": 11.2, "Bader_charge_e": -1.62}, "over_the_lowest_form_eV": {"r²SCAN": 0.57}}, {"form": "D", "O": {"height_A": -1.24, "neighbours_A": {"Si": [1.71, 1.73], "Co": [1.92]}, "next_atom_beyond_those_A": 2.29, "Voronoi_volume_A3": 10.7, "Bader_charge_e": -1.61}, "over_the_lowest_form_eV": {"r²SCAN": 0.65}}, {"form": "E", "O": {"height_A": -2.11, "neighbours_A": {"Si": [1.68, 1.68], "Co": [2.05, 2.11]}, "next_atom_beyond_those_A": 2.67, "Voronoi_volume_A3": 10.1, "Bader_charge_e": -1.64, "moment_muB": 0.01}, "over_the_lowest_form_eV": {"r²SCAN": 1.2}}], "main_hops": [{"hop": 1, "between_forms": ["B", "C"], "atoms_that_move_A": [["O", 1.49]], "O_at_the_top": {"height_A": -2.79, "neighbours_A": {"Si": [1.71, 1.98, 2.03], "Co": [1.89]}, "next_atom_beyond_those_A": 2.52, "Voronoi_volume_A3": 10.4, "Bader_charge_e": -1.63}, "top_over_its_two_ends_eV": {"r²SCAN": [0.81, 0.8]}, "top_over_the_lowest_form_eV": {"r²SCAN": 1.36}}, {"hop": 2, "between_forms": ["C", "D"], "atoms_that_move_A": [["O", 1.71]], "O_at_the_top": {"height_A": -2.34, "neighbours_A": {"Si": [1.7, 1.95, 2.09], "Co": [1.88]}, "next_atom_beyond_those_A": 2.6, "Voronoi_volume_A3": 10.3, "Bader_charge_e": -1.61}, "top_over_its_two_ends_eV": {"r²SCAN": [0.83, 0.74]}, "top_over_the_lowest_form_eV": {"r²SCAN": 1.4}}, {"hop": 3, "between_forms": ["E", "B"], "atoms_that_move_A": [["O", 1.37]], "O_at_the_top": {"height_A": -2.27, "neighbours_A": {"Si": [1.71, 1.78], "Co": [1.9]}, "next_atom_beyond_those_A": 2.25, "Voronoi_volume_A3": 10.1, "Bader_charge_e": -1.63}, "top_over_its_two_ends_eV": {"r²SCAN": [0.22, 0.86]}, "top_over_the_lowest_form_eV": {"r²SCAN": 1.41}}, {"hop": 4, "between_forms": ["E", "D"], "atoms_that_move_A": [["O", 2.23]], "O_at_the_top": {"height_A": -2.09, "neighbours_A": {"Si": [1.69, 1.83, 2.09], "Co": [1.89]}, "next_atom_beyond_those_A": 2.56, "Voronoi_volume_A3": 10.2, "Bader_charge_e": -1.68}, "top_over_its_two_ends_eV": {"r²SCAN": [0.45, 1.0]}, "top_over_the_lowest_form_eV": {"r²SCAN": 1.65}}], "lowest_route_along_[-101]": {"hops_in_a_repeat": 9, "repeat_A": {"[-101]": 7.52, "[1-21]": 6.51}, "highest_hop": 4, "migration_barrier_eV": {"r²SCAN": 1.65, "PBEsol": 1.51, "RPBE": 1.48}}, "lowest_route_along_[1-21]": {"hops_in_a_repeat": 9, "repeat_A": {"[-101]": 7.52, "[1-21]": 6.51}, "highest_hop": 4, "migration_barrier_eV": {"r²SCAN": 1.65, "PBEsol": 1.51, "RPBE": 1.48}}}], "result": {"in the perfect crystal": {"migration_barrier_eV": {"r²SCAN": 1.15, "PBEsol": 0.89, "RPBE": 0.88}}, "along [-101]": {"migration_barrier_eV": {"r²SCAN": 1.65, "PBEsol": 1.51, "RPBE": 1.48}}, "along [1-21]": {"migration_barrier_eV": {"r²SCAN": 1.65, "PBEsol": 1.51, "RPBE": 1.48}}, "segregation_energy_eV_negative_if_bound": {"r²SCAN": -0.72, "PBEsol": -0.77, "RPBE": -0.81}, "easiest_top_over_the_lowest_state_in_the_perfect_crystal_eV": {"r²SCAN": 0.93, "PBEsol": 0.74, "RPBE": 0.67}, "easiest_direction_less_the_perfect_crystal_eV": {"r²SCAN": 0.5, "PBEsol": 0.62, "RPBE": 0.6}, "agreement": "The methods agree on the sign. In r²SCAN, PBEsol and RPBE the migration barrier is higher along the interface. They span 0.12 eV, or 19% of the largest.", "with_the_segregation_energy_counted": {"about": "That difference plus the segregation energy is the change in the activation energy of the flux that this defect carries, while it's dilute and in equilibrium with the perfect crystal. A strongly bound one soon fills its sites, and then gains less. Another defect may carry more.", "easiest_direction_less_the_perfect_crystal_eV": {"r²SCAN": -0.22, "PBEsol": -0.15, "RPBE": -0.21}, "agreement": "The methods agree on the sign. In r²SCAN, PBEsol and RPBE that flux has a lower activation energy along the interface. They span 0.07 eV, or 32% of the largest."}, "log10_rates": {"about": "The common logarithm of (kT/h) exp(−E/kT), per second, with that migration barrier as E. The prefactor is assumed, and entropies and correlation are left out, so it may be off by a few powers of ten. It's for a defect that is already there.", "at_100_C": {"easiest direction": {"r²SCAN": -9.4, "PBEsol": -7.5, "RPBE": -7.1, "spread": 2.3}, "perfect crystal": {"r²SCAN": -2.6, "PBEsol": 0.9, "RPBE": 1.0, "spread": 3.6}}, "at_400_C": {"easiest direction": {"r²SCAN": 0.8, "PBEsol": 1.8, "RPBE": 2.1, "spread": 1.3}, "perfect crystal": {"r²SCAN": 4.5, "PBEsol": 6.5, "RPBE": 6.6, "spread": 2.1}}}}, "structures": {"of": "O as an interstitial, at the interface, relaxed in r²SCAN", "cell_A": [[9.3964, 3.255, 0.0], [-7.5171, 6.51, 0.0], [5.6379, -1.085, 23.7908]], "interface_at_z_A": 11.9, "symbols": "Si Si Si Si Si Si Si Co Co Co Co Co Co Co Si Si Si Si Si Si Si Ru Ru Ru Ru Ru Ru Ru Ru Ru Ru Ru Ru Ru Si Si Si Si Si Si Si Co Co Co Co Co Co Co Si Si Si Si Si Si Si Si Si Si Si Si Si Si Co Co Co Co Co Co Co Si Si Si Si Si Si Si Si Si Si Si Si Si Si Co Co Co Co Co Co Co Si Si Si Si Si Si Si Si Si Si Si Si Si Si Co Co Co Co Co Co Co Si Si Si Si Si Si Si Ru Ru Ru Ru Ru Ru Ru Ru Ru Ru Ru Ru Ru Ru Ru Ru Ru Ru Ru Ru Ru Ru Ru Ru Ru Ru Ru Ru Ru Ru Ru Ru Ru Ru Ru Ru Ru Ru Ru O", "lowest_form_A": [[-1.89, 5.43, 21.04], [3.79, 1.95, 21.06], [1.66, 5.5, 21.06], [7.39, 1.99, 21.03], [5.8, 5.58, 21.06], [11.48, 2.16, 21.03], [9.28, 5.62, 21.03], [5.69, 7.6, 21.93], [11.17, 4.37, 21.52], [-0.04, 4.4, 21.93], [5.6, 1.03, 21.93], [3.75, 4.34, 21.36], [9.46, 1.16, 21.52], [7.53, 4.24, 21.52], [13.09, 3.25, 22.63], [1.9, 3.27, 22.48], [7.53, 0.05, 22.63], [5.6, 3.27, 22.48], [3.75, 6.48, 22.48], [9.39, 3.26, 22.49], [7.54, 6.47, 22.63], [6.15, 7.72, 19.24], [7.74, 5.47, 19.13], [9.39, 3.26, 19.7], [3.37, 7.49, 19.08], [4.96, 5.23, 18.98], [6.66, 3.1, 19.08], [8.29, 0.73, 19.13], [2.38, 4.94, 18.98], [3.91, 2.86, 18.98], [5.48, 0.58, 19.24], [-0.38, 4.73, 19.24], [1.21, 2.44, 19.08], [12.13, 3.57, 19.13], [-5.64, 5.41, 0.36], [-0.01, 2.16, 0.36], [-1.89, 5.42, 0.12], [3.77, 2.17, 0.16], [1.87, 5.39, 0.17], [-0.0, 8.67, 0.36], [5.61, 5.42, 0.16], [1.87, 7.53, 1.07], [7.47, 4.35, 1.07], [-3.72, 4.31, 0.96], [1.91, 1.1, 1.06], [-0.02, 4.37, 0.97], [-1.92, 7.55, 0.96], [3.75, 4.32, 0.95], [9.39, 3.24, 1.8], [-1.87, 3.26, 1.8], [-3.75, 6.46, 1.78], [1.86, 3.28, 1.76], [-0.04, 6.49, 1.81], [5.6, 3.22, 1.77], [3.78, 6.48, 1.78], [-3.76, 4.29, 3.29], [1.88, 1.06, 3.34], [-0.02, 4.32, 3.29], [-1.88, 7.56, 3.29], [3.75, 4.32, 3.27], [1.87, 7.56, 3.35], [7.52, 4.32, 3.35], [3.76, 6.46, 4.07], [9.4, 3.23, 4.08], [-1.89, 3.23, 4.1], [-3.74, 6.45, 4.06], [1.87, 3.24, 4.04], [-0.01, 6.48, 4.1], [5.63, 3.24, 4.06], [3.76, 8.64, 4.81], [-0.0, 2.15, 4.81], [-1.87, 5.38, 4.88], [3.75, 2.13, 4.74], [1.87, 5.39, 4.87], [7.51, 2.14, 4.81], [5.63, 5.39, 4.88], [-1.92, 3.22, 6.39], [-3.73, 6.37, 6.33], [1.9, 3.19, 6.33], [0.01, 6.43, 6.39], [5.62, 3.23, 6.34], [3.74, 6.46, 6.35], [9.39, 3.22, 6.36], [5.58, 5.4, 7.24], [3.79, 8.6, 7.1], [-0.01, 2.19, 7.1], [-1.86, 5.36, 7.22], [3.79, 2.0, 6.99], [1.9, 5.33, 7.22], [7.47, 2.11, 7.1], [5.66, 7.56, 8.02], [1.85, 1.04, 7.77], [0.02, 4.34, 8.03], [5.64, 1.01, 7.94], [3.76, 4.22, 7.75], [1.87, 7.56, 7.82], [7.51, 4.3, 7.81], [-0.06, 2.22, 9.33], [-1.87, 5.41, 9.48], [3.73, 1.82, 9.29], [1.88, 5.52, 9.53], [7.42, 2.13, 9.33], [5.59, 5.51, 9.56], [3.83, 8.67, 9.33], [7.52, 4.3, 10.04], [5.74, 7.64, 10.5], [1.76, 1.05, 10.02], [-0.02, 4.46, 10.48], [5.53, 0.99, 10.46], [3.71, 4.64, 10.82], [1.87, 7.76, 10.04], [7.61, 6.34, 10.96], [3.46, 0.04, 11.03], [1.55, 2.98, 11.08], [0.12, 6.72, 10.96], [5.99, 3.12, 11.09], [3.66, 6.88, 11.01], [9.35, 3.3, 11.01], [4.77, 8.37, 12.89], [6.29, 6.25, 12.92], [7.86, 3.98, 12.77], [2.02, 8.12, 12.75], [3.58, 5.86, 13.07], [5.1, 3.77, 13.05], [6.74, 1.42, 12.88], [0.84, 5.6, 12.92], [2.55, 3.48, 13.04], [4.14, 1.24, 12.92], [-1.89, 5.45, 12.34], [-0.28, 3.23, 12.88], [1.36, 0.96, 12.75], [6.24, 7.82, 14.97], [7.8, 5.53, 14.93], [9.38, 3.27, 14.88], [3.42, 7.59, 14.97], [5.09, 5.33, 15.05], [6.7, 3.02, 14.96], [0.71, 7.28, 14.93], [2.24, 5.02, 15.05], [3.92, 2.71, 15.05], [5.5, 0.46, 14.97], [-0.49, 4.78, 14.97], [1.12, 2.46, 14.95], [2.75, 0.26, 14.93], [4.76, 8.45, 17.09], [6.38, 6.24, 17.07], [7.99, 3.93, 17.05], [9.5, 1.74, 17.06], [3.57, 5.99, 16.98], [5.25, 3.68, 16.97], [6.79, 1.43, 17.08], [0.79, 5.68, 17.06], [2.41, 3.38, 16.97], [4.07, 1.12, 17.07], [-1.89, 5.43, 17.13], [-0.3, 3.17, 17.09], [10.66, 4.14, 17.05], [3.8, 3.5, 9.31]], "top_of_the_easiest_route_A": [[-1.89, 5.43, 21.04], [3.79, 1.95, 21.06], [1.66, 5.5, 21.06], [7.39, 1.99, 21.03], [5.8, 5.58, 21.06], [11.48, 2.16, 21.03], [9.28, 5.62, 21.03], [5.69, 7.6, 21.93], [11.17, 4.37, 21.52], [-0.04, 4.4, 21.93], [5.6, 1.03, 21.93], [3.75, 4.34, 21.36], [9.46, 1.16, 21.52], [7.53, 4.24, 21.52], [13.09, 3.25, 22.63], [1.9, 3.27, 22.48], [7.53, 0.05, 22.63], [5.6, 3.27, 22.48], [3.75, 6.48, 22.48], [9.39, 3.26, 22.49], [7.54, 6.47, 22.63], [6.15, 7.72, 19.24], [7.74, 5.47, 19.13], [9.39, 3.26, 19.7], [3.37, 7.49, 19.08], [4.96, 5.23, 18.98], [6.66, 3.1, 19.08], [8.29, 0.73, 19.13], [2.38, 4.94, 18.98], [3.91, 2.86, 18.98], [5.48, 0.58, 19.24], [-0.38, 4.73, 19.24], [1.21, 2.44, 19.08], [12.13, 3.57, 19.13], [-5.66, 5.43, 0.36], [-0.02, 2.17, 0.36], [-1.9, 5.42, 0.12], [3.76, 2.18, 0.17], [1.86, 5.4, 0.17], [-0.02, 8.68, 0.36], [5.6, 5.44, 0.17], [1.86, 7.54, 1.07], [7.45, 4.36, 1.07], [-3.73, 4.33, 0.97], [1.9, 1.11, 1.07], [-0.04, 4.38, 0.97], [-1.93, 7.56, 0.96], [3.74, 4.34, 0.96], [9.37, 3.25, 1.8], [-1.89, 3.28, 1.81], [-3.77, 6.48, 1.8], [1.85, 3.29, 1.77], [-0.05, 6.51, 1.8], [5.58, 3.23, 1.78], [3.77, 6.49, 1.78], [-3.78, 4.34, 3.3], [1.85, 1.09, 3.34], [-0.04, 4.34, 3.29], [-1.92, 7.59, 3.29], [3.72, 4.34, 3.28], [1.85, 7.58, 3.34], [7.48, 4.35, 3.35], [3.74, 6.49, 4.07], [9.36, 3.25, 4.06], [-1.92, 3.26, 4.11], [-3.78, 6.51, 4.09], [1.85, 3.26, 4.06], [-0.04, 6.49, 4.08], [5.59, 3.25, 4.07], [3.73, 8.67, 4.8], [-0.03, 2.17, 4.8], [-1.92, 5.42, 4.87], [3.71, 2.17, 4.86], [1.85, 5.42, 4.86], [7.48, 2.16, 4.77], [5.6, 5.42, 4.88], [-1.97, 3.28, 6.39], [-3.79, 6.53, 6.36], [1.84, 3.26, 6.35], [-0.04, 6.43, 6.35], [5.55, 3.28, 6.35], [3.72, 6.49, 6.36], [9.34, 3.24, 6.32], [5.57, 5.42, 7.24], [3.74, 8.67, 7.08], [-0.08, 2.21, 7.09], [-1.94, 5.42, 7.21], [3.72, 2.21, 7.2], [1.86, 5.39, 7.2], [7.4, 2.08, 7.04], [5.59, 7.62, 7.99], [1.82, 1.1, 7.77], [-0.05, 4.44, 7.98], [5.48, 1.05, 7.95], [3.71, 4.34, 8.04], [1.83, 7.59, 7.77], [7.47, 4.23, 7.68], [-0.08, 2.45, 9.3], [-1.95, 5.49, 9.48], [3.67, 2.24, 9.5], [1.9, 5.51, 9.49], [7.27, 1.9, 9.27], [5.5, 5.58, 9.46], [3.75, 8.75, 9.32], [7.98, 3.81, 9.93], [5.58, 7.71, 10.45], [1.61, 1.17, 9.99], [0.01, 4.56, 10.46], [5.44, 1.04, 10.49], [3.84, 4.42, 10.58], [1.78, 7.81, 9.99], [7.54, 6.73, 11.1], [3.34, 0.15, 11.0], [1.7, 3.18, 10.94], [0.09, 6.75, 11.01], [6.03, 3.24, 10.93], [3.55, 6.87, 10.98], [9.57, 3.2, 11.23], [4.76, 8.38, 12.88], [6.29, 6.23, 12.94], [7.88, 3.94, 12.77], [2.02, 8.01, 12.79], [3.61, 5.84, 13.02], [5.16, 3.74, 12.99], [6.73, 1.46, 12.88], [0.86, 5.59, 12.93], [2.56, 3.47, 13.02], [4.14, 1.22, 12.94], [-1.88, 5.51, 12.44], [-0.24, 3.21, 12.86], [1.45, 1.04, 12.78], [6.23, 7.82, 14.97], [7.82, 5.51, 14.92], [9.4, 3.26, 14.9], [3.44, 7.56, 14.95], [5.09, 5.29, 15.04], [6.72, 3.02, 14.95], [0.7, 7.25, 14.95], [2.26, 5.02, 15.03], [3.94, 2.71, 15.03], [5.52, 0.45, 14.97], [-0.49, 4.76, 14.96], [1.13, 2.47, 14.96], [2.76, 0.25, 14.94], [4.76, 8.44, 17.09], [6.38, 6.24, 17.06], [8.0, 3.92, 17.05], [9.51, 1.72, 17.05], [3.58, 5.98, 16.97], [5.26, 3.67, 16.98], [6.8, 1.43, 17.09], [0.8, 5.67, 17.06], [2.42, 3.38, 16.97], [4.08, 1.12, 17.06], [-1.88, 5.43, 17.13], [-0.3, 3.17, 17.09], [10.66, 4.14, 17.05], [-1.84, 2.39, 9.8]]}, "run_times": ["search for forms and paths on the learned potential PET-MAD, 2 runs (97 to 158 atoms): 44 to 7,280 s each on 16 vCPUs (Intel Xeon).", "r²SCAN relaxations of forms, paths and saddles in the DFT code, 62 runs (97 to 158 atoms): 254 to 4,552 s each on 8 vCPUs (AMD EPYC, AMD EPYC 9755, Intel Xeon, Intel Xeon 6975P-C, Intel Xeon Platinum 8488C).", "search for forms and paths on the learned potential PET-MAD, 22 runs (97 to 158 atoms): 4 to 4,261 s each on 8 vCPUs (AMD EPYC, Intel Xeon).", "r²SCAN single point, with a search for lower electronic states, in the DFT code, 10 runs (157 to 158 atoms): 63 to 101 s each on one H100.", "PBEsol stresses of the perfect crystal, for its lattice, in the DFT code (3 atoms): 6 s on 16 vCPUs (AMD EPYC).", "PBEsol single point, with a search for lower electronic states, in the DFT code, 3 runs (157 to 158 atoms): 31 to 49 s each on one H100.", "RPBE stresses of the perfect crystal, for its lattice, in the DFT code (3 atoms): 6 s on 16 vCPUs (AMD EPYC).", "RPBE single point, with a search for lower electronic states, in the DFT code, 2 runs (158 atoms): 33 to 36 s each on one H100.", "RPBE single point, with a search for lower electronic states, in the DFT code (157 atoms): 452 s on 16 vCPUs (Intel Xeon).", "r²SCAN relaxations of forms, paths and saddles in the DFT code (97 atoms): 1,607 s on 32 vCPUs (Intel Xeon).", "r²SCAN single point, with a search for lower electronic states, in the DFT code, 3 runs (96 to 97 atoms): 495 to 1,584 s each on 8 vCPUs (AMD EPYC, Intel Xeon).", "PBEsol single point, with a search for lower electronic states, in the DFT code, 3 runs (96 to 97 atoms): 276 to 330 s each on 8 vCPUs (AMD EPYC, Intel Xeon).", "RPBE single point, with a search for lower electronic states, in the DFT code, 3 runs (96 to 97 atoms): 205 to 306 s each on 8 vCPUs (AMD EPYC, Intel Xeon)."]}